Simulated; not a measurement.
{"series": "Adsorption of the hydrides of Si, P, S and Cl on fluorinated bixbyite In₂O₃(111), with 10.1 F per nm²", "what_changes": "the element", "about": "These values are gathered from the members' own records, and the series may have further members that aren't given here. A pair of members is compared in the methods that have both. The methods disagree on it if two put it in opposite orders, each by more than any stated margin, and it's otherwise too close to tell if one is within that margin. Signs are counted likewise. A percentage is null where the mean size is within the margin. Agreement between methods doesn't show that they're right.", "quantities": [{"quantity": "adsorption energy, in eV", "methods_and_checks": ["Plane-wave PAW DFT, with one adsorbate in a periodic slab's cell. A learned potential proposed the poses, r²SCAN+rVV10 relaxed the best, and the other functionals took its lowest structure, which they relaxed again on metals and left as it was elsewhere, so another form may be lower in them. Each value is for the lowest structure found in which the adsorbate stays whole, counted from the clean slab and the free adsorbate, and is negative for binding. A member that reacted in every start, or in effect in its lowest structure, is missing. Reactions weren't searched for and no barrier was calculated, so a member with no remark on a lower product may be only metastable too. Members can also differ in their cell, as each one's coverage shows, and unlike surfaces in their slab's thickness and in how fully they're ended."], "members": [{"member": "H2S", "note": "0.6 per nm²; S bonded to the surface's In at 2.61 Å, hydrogen-bonded, with 1 In–O bond of the slab opened; its class is unchecked against measurements", "r²SCAN+rVV10": -1.16, "rev-vdW-DF2": -1.04, "RPBE-D3": -0.93, "HSE06-D3": -1.17, "ωB97M-V": -1.1}, {"member": "HCl", "note": "0.6 per nm²; hydrogen-bonded; the search also met a lower product of a reaction, at -1.17 eV in r²SCAN+rVV10; its class is unchecked against measurements", "r²SCAN+rVV10": -0.47, "rev-vdW-DF2": -0.37, "RPBE-D3": -0.32, "HSE06-D3": -0.41, "ωB97M-V": -0.44}], "agreement": {"margin": 0.05, "all methods": {"on_each_member's_sign": {"agree": 2, "disagree": 0}, "on_each_pair's_order": {"agree": 1, "disagree": 0}}, "rev-vdW-DF2 against r²SCAN+rVV10": {"on_each_member's_sign": {"agree": 2, "disagree": 0}, "on_each_pair's_order": {"agree": 1, "disagree": 0}, "mean_difference": 0.11, "mean_absolute_difference_as_percent_of_the_mean_size": 13.5, "mean_absolute_difference_in_changes_between_members_as_percent_of_their_mean_size": 2.9}, "RPBE-D3 against r²SCAN+rVV10": {"on_each_member's_sign": {"agree": 2, "disagree": 0}, "on_each_pair's_order": {"agree": 1, "disagree": 0}, "mean_difference": 0.19, "mean_absolute_difference_as_percent_of_the_mean_size": 23.3, "mean_absolute_difference_in_changes_between_members_as_percent_of_their_mean_size": 11.6}, "HSE06-D3 against r²SCAN+rVV10": {"on_each_member's_sign": {"agree": 2, "disagree": 0}, "on_each_pair's_order": {"agree": 1, "disagree": 0}, "mean_difference": 0.025, "mean_absolute_difference_as_percent_of_the_mean_size": 4.3, "mean_absolute_difference_in_changes_between_members_as_percent_of_their_mean_size": 10.1}, "ωB97M-V against r²SCAN+rVV10": {"on_each_member's_sign": {"agree": 2, "disagree": 0}, "on_each_pair's_order": {"agree": 1, "disagree": 0}, "mean_difference": 0.045, "mean_absolute_difference_as_percent_of_the_mean_size": 5.5, "mean_absolute_difference_in_changes_between_members_as_percent_of_their_mean_size": 4.3}}}]}